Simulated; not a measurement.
{"series": "Interstitial H at the dislocations of Ta", "what_changes": "the dislocation", "about": "These values are gathered from the members' own records, and the series may have further members that aren't given here. A pair of members is compared in the methods that have both. The methods disagree on it if two put it in opposite orders, each by more than any stated margin, and it's otherwise too close to tell if one is within that margin. Signs are counted likewise. A percentage is null where the mean size is within the margin. Agreement between methods doesn't show that they're right.", "quantities": [{"quantity": "the binding energy at the best place found, in eV (positive for attraction)", "methods_and_checks": ["Plane-wave PAW DFT, on periodic arrays of dislocations 1 to 4 nm apart. PBEsol relaxed the structures, or RPBE those of Fe, Co and Ni, and the other methods are single points. This kind of calculation narrowly missed its check against measurements. r²SCAN gave 9 of 13 bindings within a factor of 1.5 (median error 18%), while H in Al, N in Fe, O in Ta and Ag in Al were 36 to 70% too weak. Differences between like cases had 13 of 16 signs right, but a median error of 53%, where 50% was allowed. That covers only the hosts Al, Fe, Ni, Cu, Ag, Ta and W."], "members": [{"member": "1/2⟨111⟩ 71° mixed dislocation", "PBEsol": 0.18, "r²SCAN": 0.17, "RPBE": 0.16}, {"member": "1/2⟨111⟩ edge dislocation", "PBEsol": 0.2, "r²SCAN": 0.18, "RPBE": 0.17}, {"member": "1/2⟨111⟩ screw dislocation", "note": "Its record lists doubts.", "PBEsol": 0.0, "r²SCAN": -0.02, "RPBE": -0.02}, {"member": "⟨100⟩ edge dislocation", "PBEsol": 0.29, "r²SCAN": 0.28, "RPBE": 0.27}], "agreement": {"margin": 0.03, "all methods": {"on_each_member's_sign": {"agree": 3, "disagree": 0, "too_close_to_tell": 1}, "on_each_pair's_order": {"agree": 5, "disagree": 0, "too_close_to_tell": 1}}, "r²SCAN against PBEsol": {"on_each_member's_sign": {"agree": 3, "disagree": 0, "too_close_to_tell": 1}, "on_each_pair's_order": {"agree": 5, "disagree": 0, "too_close_to_tell": 1}, "mean_difference": -0.015, "mean_absolute_difference_as_percent_of_the_mean_size": 9.0, "mean_absolute_difference_in_changes_between_members_as_percent_of_their_mean_size": 4.5}, "RPBE against PBEsol": {"on_each_member's_sign": {"agree": 3, "disagree": 0, "too_close_to_tell": 1}, "on_each_pair's_order": {"agree": 5, "disagree": 0, "too_close_to_tell": 1}, "mean_difference": -0.0225, "mean_absolute_difference_as_percent_of_the_mean_size": 13.4, "mean_absolute_difference_in_changes_between_members_as_percent_of_their_mean_size": 3.4}}}]}